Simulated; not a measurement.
{"series": "Pairs of a vacancy of Ga with a defect between the sites in wurtzite GaN, at the charge -2", "what_changes": "the partner", "about": "These values are gathered from the members' own records, and the series may have further members that aren't given here. A pair of members is compared in the methods that have both. The methods disagree on it if two put it in opposite orders, each by more than any stated margin, and it's otherwise too close to tell if one is within that margin. Signs are counted likewise. A percentage is null where the mean size is within the margin. Agreement between methods doesn't show that they're right.", "quantities": [{"quantity": "the relaxation volume with the Fermi level tied to the valence band's edge, in Å³", "methods_and_checks": ["Plane-wave PAW DFT, from supercells' stresses, with each method on its own lattice. Against measurements, and as a share of their mean size, HSE06 missed the volumes of 12 dopants in Si, Ge, GaAs and diamond by 20% on average, the pressure shifts of 16 levels in Si, Ge, GaAs and InP by 19%, and the traceless dipoles of 6 defects in Si and diamond by 26%, with every clear sign right. Most of those levels' shifts are largely the band's own. No other host was checked, and so no oxide or nitride."], "members": [{"member": "an interstitial F", "HSE06": 8.7, "DD-r²SCAN": 8.2, "r²SCAN": 7.9}, {"member": "an interstitial H", "HSE06": 2.6, "DD-r²SCAN": 2.3, "r²SCAN": 1.7}], "agreement": {"margin": 0.7, "all methods": {"on_each_member's_sign": {"agree": 2, "disagree": 0}, "on_each_pair's_order": {"agree": 1, "disagree": 0}}, "DD-r²SCAN against HSE06": {"on_each_member's_sign": {"agree": 2, "disagree": 0}, "on_each_pair's_order": {"agree": 1, "disagree": 0}, "mean_difference": -0.4, "mean_absolute_difference_as_percent_of_the_mean_size": 7.1, "mean_absolute_difference_in_changes_between_members_as_percent_of_their_mean_size": 3.3}, "r²SCAN against HSE06": {"on_each_member's_sign": {"agree": 2, "disagree": 0}, "on_each_pair's_order": {"agree": 1, "disagree": 0}, "mean_difference": -0.85, "mean_absolute_difference_as_percent_of_the_mean_size": 15.0, "mean_absolute_difference_in_changes_between_members_as_percent_of_their_mean_size": 1.6}}}]}